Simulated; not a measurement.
{"formula": "Y2Ni2Te", "space_group": "P-6m2", "property": "magnetic ground state among collinear orders", "method": {"name": "r²SCAN", "program": "dft", "known_error": "On metals of V to Ni other than oxides and halides in our tests, it told rightly whether a magnet has a net moment or is an antiferromagnet in 82 of 96, made strong magnets' net moments 14% too large on average, and gave moments to 13 of 22 that have no magnetic order. Its competing phases and elements may have used any of our builds. Put on one zero, their energies agreed within 0.13 meV per atom in nine of ten, but about one magnetic run in fifty ended in another state."}, "notes": ["The moments are spins alone, and a site's is that within a sphere whose radius is about 0.4 of its atom's shortest bond.", "A label such as Ni1 counts that element's sites, in the structure's order.", "The values with spin–orbit coupling rest on a further run, with no atom moved and the spins started along c. All the others leave it out.", "Moments that are too large can reverse the polarisation's sign, as they do in iron.", "In our tests r²SCAN made most magnetic metals' net moments too large, a few by over half. A weak moment can be several times too large, and even a large one may not be real."], "caution": "Some of these results are doubtful; see the notes after them.", "structure": {"cell": {"a": 4.003, "c": 7.993}, "sites": [["Y", "2g", 0, 0, 0.2301], ["Ni", "1c", "1/3", "2/3", 0], ["Ni", "1e", "2/3", "1/3", 0], ["Te", "1d", "1/3", "2/3", 0.5]], "relaxed_in": "r²SCAN", "starting_structure": "a guess, made by putting other elements into another crystal's structure, and relaxing or resizing it with learned potentials"}, "values": {"magnetic_order": "ferromagnetic", "kind_of_order_is_decided_in_this_method": false, "net_moment_μB_per_formula_unit": 0.95, "magnetisation_T": 0.099, "site_moments_μB": {"Ni1": 0.46, "Ni2": 0.42}, "spin_polarisation_at_fermi_level_percent": -5, "with_spin_orbit": {"sizes_of_spin_moments_μB": {"Ni": 0.42}, "net_spin_moment_μB_per_formula_unit": 1.03}, "without_it_on_the_same_k_points": {"sizes_of_spin_moments_μB": {"Ni": 0.43}, "net_spin_moment_μB_per_formula_unit": 1.03}, "list_of_orders": [{"order": "spins opposed in none of the Ni1–Ni2 pairs at 2.31 Å and all of the Ni1–Ni1 pairs at 7.99 Å", "energy_meV_per_magnetic_atom": -0.8}, {"order": "parallel spins", "energy_meV_per_magnetic_atom": 0}, {"order": "spins opposed in 1/3 of the Ni1–Ni2 pairs at 2.31 Å and none of the Ni1–Ni1 pairs at 7.99 Å (0.2 μB on only half of the Ni)", "energy_meV_per_magnetic_atom": 8.3}]}, "ground_state": {"method": "r²SCAN", "program": "dft", "energy_above_hull_meV_per_atom": 15}, "notes_on_the_results": {"notes": ["By their coarse meshes of k-points, the list's energies can be several meV off.", "The polarisation is averaged over about 0.1 eV, and is negative since it favours the minority spin.", "The magnetic order is undecided, since the lowest states are too close to rank with confidence. One of them has opposed spins and no net moment, and the values are for another. DFT often gives a metal weak moments that the real one lacks, so this one's may not be real.", "No state is clearly lower than this one, of those found from 12 collinear starts. The list's distances and energies, per Ni, are from rougher runs with fewer k-points, on the structure relaxed from parallel spins. With the full k-points, and relaxed only where that promised a gain, the best other state lies 0.1 meV per Ni lower. That is so slight that parallel spins are shown by convention. The list leaves out further states, from +8.5 up."]}}